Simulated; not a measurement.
{"material": "Pm-3m NbRh₃(111) on R-3m Tl₂O(0001)", "family": "metals on semiconductors and insulators", "design": {"substrate": "Tl2O", "film": "NbRh3", "fit": 1}, "method": "One abrupt interface between two stoichiometric slabs in vacuum, at 0 K, with the film strained to the substrate. Indices are on the axes of each space group's standard setting. Each crystal was relaxed beforehand in r²SCAN+rVV10 in VASP. The learned potential PET-MAD ranked its faces and endings, and with D3 chose the arrangement, and but for magnetic metals and some other magnets set the film's thinning and inner displacements and each slab's far face, which DFT holds as they are. r²SCAN+rVV10 in our DFT code (PAW, 480 eV, dipole correction) relaxed up to 6 Å on each side of the interface, and the same atoms of each slab alone, for up to three pairs of endings. The values are those of the pair with the highest work of separation less the cost of its two cuts, which is the potential's less what the bare slabs gain in DFT. Band edges are those of the unstrained bulk crystals in HSE06, plus any spin–orbit shift from r²SCAN in VASP, lined up by the atoms' potentials in each slab's middle, and followed to the interface along any field there.", "check_against_measurements": {"summary": "The barriers were compared with published measurements on 249 pairs, whatever face was measured and with a pair's two barriers related by its measured gap, and were 0.45 eV off for electrons and 0.53 for holes (root mean square), with the largest misses on wide gaps. Their differences between two substrates under one metal beat predicting none, though for electrons only narrowly without the gaps of over 5 eV, but those between two metals on one substrate didn't: they were 0.44 eV off against 0.38, though 70% of those measured at 0.2 eV or more had the right sign. The works were compared with those of 62 pairs, mostly from liquid drops on ceramics or glass and then raised by 28% (the median by which the solid metals' calculated surface energies exceed their liquids' measured surface tensions), and were 0.76 J/m² too high on average, most of all on nitrides, SiC and diamond, and their differences were worse than predicting none (1.04 against 0.54 J/m²). The dipole is unchecked. Where two metals' barriers were calculated to differ by 0.65 eV or more, the measured difference was typically a third of that, so a ranking of metals is the calculation's, and may not hold in real contacts. The 25 electron barriers that were calculated at 0.6 eV or less, with 1.5 eV or more for holes, were 0.5 eV too low on average. About a fifth of the library was added after this comparison: most of its magnets, ordered alloys and semimetals, every crystal of over 24 atoms, and those with Pr, Nd or a noble gas. Eleven electron barriers with those metals, seven of them Cr's, were then 0.77 eV off, or 0.43 without Cr on BN, which was 2.2 eV too low. Three more were stopped unfinished.", "properties": {"electron barrier": {"bar": "missed, with an error in a change of substrate of 0.63 eV, against a bar of 0.40 and 1.31 for predicting no change", "least_change_taken_as_resolved": "0.65 eV"}, "hole barrier": {"bar": "missed, with an error in a change of substrate of 0.80 eV, against a bar of 0.40 and 1.71 for predicting no change", "least_change_taken_as_resolved": "0.8 eV"}}, "failed": {"a barrier's change between two metals on one substrate": "an error of 0.44 eV, against a bar of 0.40 and 0.38 for predicting no change", "work of separation": "an error in a change of 1.04 J/m², against a bar of 0.45 and 0.54 for predicting no change"}}, "known_limit": "Against measurements of liquid metals on crystals with a gap, this method's works of separation did worse than predicting no change. They are those of ideal, clean faces, and can be many times the measured ones, above all on diamond, SiC and nitrides. Our DFT code often warns that a k-mesh, which is shifted off Γ, lacks the crystal's symmetry. For 107 bulk crystals with that warning, the HSE06 gaps were within 0.1 eV of VASP's. Its effect on the slabs is untested.", "warnings": ["Nothing tests how far the two crystals would react in time, or whether this interface could be grown. Other faces, endings or oxygen contents can give very different values."], "caution": "Some of these results are doubtful; see the notes after them.", "substrate": {"formula": "Tl2O", "space_group": "R-3m", "lattice_lengths_A": [3.512, 3.512, 38.201], "face": "(0001)", "cells_in_the_ending": 1, "outer_planes_before_relaxing": "Tl, O at 1.5 Å", "on_the_relaxed_bare_face": "each element's outermost atom lies at a depth of 0.0 Å for Tl and 1.5 Å for O", "hse06_gap_eV": 0.96, "r2scan_rvv10_gap_without_spin_orbit_coupling_eV": 0.79, "spin_orbit_coupling_included": true, "bare_ionisation_energy_eV": 5.11, "bare_electron_affinity_eV": 4.15}, "film": {"formula": "NbRh3", "space_group": "Pm-3m", "lattice_lengths_A": [3.86, 3.86, 3.86], "face": "(111)", "cells_in_the_ending": 1, "outer_planes_before_relaxing": "NbRh₃, NbRh₃ at 2.2 Å", "on_the_relaxed_bare_face": "each element's outermost atom lies at a depth of 0.0 Å for Rh and 0.1 Å for Nb", "note": "The lattice lengths are the unstrained crystal's, and the bare levels the strained film's.", "bare_work_function_eV": 5.15}, "fit": "3 cells of NbRh₃(111) on 7 of Tl₂O(0001), with [11-2] along [41-50], in 74.8 Å² and 156 atoms; the film is strained by −1.7% and −1.7% in the plane and +1.2% along its normal", "values": {"electron_barrier_eV": -0.25, "hole_barrier_eV": 1.21, "work_of_separation_J_per_m2": 1.65, "shortest_distance_across_A": 2.65, "interface_dipole_eV": 1.25}, "standard_errors": {"electron_barrier_eV": 0.25, "hole_barrier_eV": 0.25, "interface_dipole_eV": 0.25, "shortest_distance_across_A": 0.01}, "definitions": {"electron_barrier_eV": "The substrate's conduction edge less the Fermi level.", "hole_barrier_eV": "The Fermi level less the substrate's valence edge.", "work_of_separation_J_per_m2": "The energy to part the interface into two relaxed slabs, with the film still strained.", "shortest_distance_across_A": "The shortest distance between an atom of the substrate and one of the film.", "interface_dipole_eV": "How far joining raises the film's levels against the substrate's, from where a common vacuum level puts them.", "standard_errors": "Rough allowances for tied endings, a field in a slab, charge in r²SCAN's bands or a semimetal's gap on the k-mesh. They aren't statistical, and leave out the method's own error."}, "search": ["the learned potential PET-MAD, with D3's dispersion, relaxed 32 placings of 2 pairs of endings, and has a work of separation of 1.74 J/m² for this one", "Tl₂O ends, before relaxing and in one cell of its face, in Tl, O at 1.5 Å", "NbRh₃ ends, before relaxing and in one cell of its face, in NbRh₃, NbRh₃ at 2.2 Å"], "other_endings": ["in the same DFT with Tl₂O ending in another arrangement of the same planes, which ranks 0.00 J/m² behind: electron barrier −0.25 eV, hole barrier 1.21 eV, dipole +1.29 eV and work of separation 1.65 J/m², with a bare ionisation energy of 5.08 eV for Tl₂O and Rh–Tl nearest across (its joined cell's furthest atom, of O, moved 0.26 Å; less sure, for charge in r²SCAN's own bands and a negative barrier)", "another pair of endings ties with the first, in this ranking or in the potential's alone, so its values could have come first"], "bonding": "shortest distance across 2.65 Å (Rh–Tl, the film's atom first); contacts within 1.17 times their covalent radii and 0.7 Å of both atoms' shortest: Rh–Tl 16.0 per nm² at 2.65–3.03 Å, Nb–Tl 6.7 per nm² at 2.84–3.40 Å", "structure": {"cell_A": [[-1.756, 9.126, 0.0], [-7.025, -6.084, 0.0], [0.0, 0.0, 50.4]], "symbols": "Tl O Tl Tl O Tl Tl O Tl Tl O Tl Tl O Tl Tl O Tl Tl O Tl Tl O Tl Tl O Tl Tl O Tl Tl O Tl Tl O Tl Tl O Tl Tl O Tl Tl O Tl Tl O Tl Tl O Tl Tl O Tl Tl O Tl Tl O Tl Tl O Tl Tl O Tl Tl O Tl Tl O Tl Tl O Tl Tl O Tl Tl O Tl Tl O Tl Nb Rh Rh Rh Nb Rh Rh Rh Nb Rh Rh Rh Nb Rh Rh Rh Nb Rh Rh Rh Nb Rh Rh Rh Nb Rh Rh Rh Nb Rh Rh Rh Nb Rh Rh Rh Nb Rh Rh Rh Nb Rh Rh Rh Nb Rh Rh Rh Nb Rh Rh Rh Nb Rh Rh Rh Nb Rh Rh Rh Nb Rh Rh Rh Nb Rh Rh Rh Nb Rh Rh Rh", "substrate_atoms": 84, "positions_from_the_learned_potential_A": [[-3.51, -2.03, 7.35], [-3.52, -0.0, 8.86], [-5.27, -1.01, 10.37], [-3.51, -0.0, 13.71], [-5.27, -1.01, 15.23], [-3.51, -2.03, 16.74], [-5.27, -3.04, 20.08], [-5.27, -1.01, 21.59], [-3.51, -2.03, 23.11], [-5.28, -1.01, 26.34], [-3.46, -2.03, 27.94], [-3.5, -0.05, 29.38], [-5.27, 1.01, 7.35], [-5.27, 3.04, 8.86], [-7.02, 2.03, 10.37], [-5.27, 3.04, 13.71], [-7.02, 2.03, 15.23], [-5.27, 1.01, 16.74], [-7.02, 0.0, 20.08], [-7.02, 2.03, 21.59], [-5.27, 1.01, 23.11], [-7.09, 1.97, 26.39], [-5.33, 1.0, 27.97], [-5.36, 2.99, 29.36], [-1.76, 1.01, 7.35], [-1.76, 3.04, 8.86], [-3.51, 2.03, 10.37], [-1.76, 3.04, 13.71], [-3.51, 2.03, 15.23], [-1.76, 1.01, 16.74], [-3.51, 0.0, 20.08], [-3.51, 2.03, 21.59], [-1.76, 1.01, 23.11], [-3.53, 2.01, 26.39], [-1.75, 0.95, 27.93], [-1.77, 3.09, 29.38], [-3.51, 4.05, 7.35], [-3.52, 6.08, 8.86], [-5.27, 5.07, 10.37], [-3.51, 6.08, 13.71], [-5.27, 5.07, 15.23], [-3.51, 4.06, 16.74], [-5.27, 3.04, 20.08], [-5.27, 5.07, 21.59], [-3.51, 4.06, 23.11], [-5.28, 5.04, 26.34], [-3.55, 4.08, 27.95], [-3.53, 5.98, 29.41], [-7.03, 4.05, 7.35], [-5.27, -3.05, 8.86], [-7.02, -4.06, 10.37], [-5.27, -3.04, 13.71], [-7.02, -4.06, 15.23], [-7.02, 4.06, 16.74], [-8.78, 3.04, 20.08], [-7.02, -4.06, 21.59], [-7.02, 4.06, 23.11], [-7.05, -4.07, 26.36], [-7.06, 3.94, 27.89], [-5.26, -3.05, 29.27], [-7.03, -2.03, 7.35], [-7.03, -0.0, 8.86], [-1.76, 5.07, 10.37], [-7.02, -0.0, 13.71], [-1.76, 5.07, 15.23], [-7.02, -2.03, 16.74], [-1.76, 3.04, 20.08], [-1.76, 5.07, 21.59], [-7.02, -2.03, 23.11], [-1.78, 5.1, 26.38], [-7.09, -1.9, 27.9], [-6.98, 0.0, 29.41], [-1.76, 7.09, 7.35], [-0.01, -0.0, 8.86], [-1.76, -1.01, 10.37], [-0.0, -0.0, 13.71], [-1.76, -1.01, 15.23], [-1.76, 7.1, 16.74], [-3.51, 6.08, 20.08], [-1.76, -1.01, 21.59], [-1.76, 7.1, 23.11], [-1.75, -1.07, 26.39], [-1.81, 7.06, 28.1], [-0.12, 0.02, 29.39], [-3.1, -1.15, 42.95], [-6.62, -4.21, 43.05], [-2.21, 1.38, 43.05], [-2.23, 8.5, 43.05], [-0.76, 0.88, 40.92], [-4.28, -2.17, 40.81], [-3.39, 7.46, 40.81], [-3.4, 0.37, 40.81], [-3.69, 1.89, 38.58], [-1.93, -0.14, 38.58], [-4.57, -0.65, 38.58], [-1.05, 2.4, 38.58], [-3.1, -1.15, 36.42], [-6.61, -4.2, 36.35], [-2.22, 1.38, 36.34], [-2.22, 8.48, 36.35], [-0.76, 0.87, 33.99], [-4.26, -2.16, 34.12], [-3.4, 7.47, 34.12], [-3.39, 0.36, 34.11], [-3.69, 1.89, 32.0], [-1.92, -0.14, 31.81], [-8.05, 3.41, 31.88], [-1.05, 2.4, 31.88], [-6.61, 2.9, 42.95], [-3.11, 5.93, 43.05], [-5.72, 5.44, 43.05], [-3.99, 3.43, 43.05], [-4.28, 4.93, 40.92], [-7.79, 1.89, 40.81], [-5.15, 2.39, 40.81], [-6.91, 4.43, 40.81], [-5.44, -3.18, 38.58], [-5.44, 3.92, 38.58], [-8.08, 3.41, 38.58], [-4.57, 6.45, 38.58], [-6.61, 2.9, 36.42], [-3.1, 5.95, 36.34], [-5.73, 5.44, 36.35], [-3.98, 3.41, 36.34], [-4.27, 4.94, 33.99], [-7.77, 1.89, 34.13], [-5.16, 2.39, 34.11], [-6.9, 4.41, 34.13], [-5.45, -3.19, 32.06], [-5.45, 3.92, 31.88], [-2.81, 4.43, 31.82], [-4.58, 6.47, 31.85], [-1.34, 3.92, 42.95], [-4.87, 0.86, 43.05], [-7.48, 0.37, 43.05], [-5.75, -1.64, 43.05], [-6.03, -0.14, 40.92], [-2.52, 2.9, 40.81], [-6.91, -2.68, 40.81], [-1.64, 5.44, 40.81], [-1.93, 6.96, 38.58], [-7.2, -1.15, 38.58], [-2.81, 4.42, 38.58], [-6.32, 1.38, 38.58], [-1.34, 3.91, 36.42], [-4.86, 0.87, 36.33], [-7.49, 0.36, 36.34], [-5.74, -1.66, 36.34], [-6.03, -0.14, 33.97], [-2.52, 2.91, 34.11], [-6.92, -2.67, 34.13], [-1.64, 5.43, 34.12], [-1.93, 6.96, 32.04], [-7.21, -1.17, 31.85], [-4.56, -0.65, 31.85], [-6.32, 1.38, 31.81]], "relaxed_positions_A": [[-3.51, -2.03, 7.35], [-3.52, -0.0, 8.86], [-5.27, -1.01, 10.37], [-3.51, 0.0, 13.71], [-5.27, -1.01, 15.23], [-3.51, -2.03, 16.74], [-5.27, -3.04, 20.08], [-5.27, -1.01, 21.59], [-3.51, -2.03, 23.11], [-5.27, -0.98, 26.33], [-3.45, -2.13, 27.85], [-3.48, -0.14, 29.41], [-5.27, 1.01, 7.35], [-5.27, 3.04, 8.86], [-7.02, 2.03, 10.37], [-5.27, 3.04, 13.71], [-7.02, 2.03, 15.23], [-5.27, 1.01, 16.74], [-7.02, 0.0, 20.08], [-7.02, 2.03, 21.59], [-5.27, 1.01, 23.11], [-7.12, 1.96, 26.42], [-5.33, 0.99, 27.97], [-5.47, 2.98, 29.4], [-1.76, 1.01, 7.35], [-1.76, 3.04, 8.86], [-3.51, 2.03, 10.37], [-1.76, 3.04, 13.71], [-3.51, 2.03, 15.23], [-1.76, 1.01, 16.74], [-3.51, 0.0, 20.08], [-3.51, 2.03, 21.59], [-1.76, 1.01, 23.11], [-3.55, 2.02, 26.45], [-1.74, 0.94, 27.93], [-1.75, 3.16, 29.42], [-3.51, 4.05, 7.35], [-3.52, 6.08, 8.86], [-5.27, 5.07, 10.37], [-3.51, 6.08, 13.71], [-5.27, 5.07, 15.23], [-3.51, 4.06, 16.74], [-5.27, 3.04, 20.08], [-5.27, 5.07, 21.59], [-3.51, 4.06, 23.11], [-5.28, 5.01, 26.32], [-3.54, 4.07, 27.96], [-3.59, 5.94, 29.44], [-7.03, 4.05, 7.35], [-5.27, -3.05, 8.86], [-7.02, -4.06, 10.37], [-5.27, -3.04, 13.71], [-7.02, -4.06, 15.23], [-7.02, 4.06, 16.74], [-8.78, 3.04, 20.08], [-7.02, -4.06, 21.59], [-7.02, 4.06, 23.11], [-7.1, -4.07, 26.34], [-7.13, 3.96, 27.82], [-5.29, -3.08, 29.17], [-7.03, -2.03, 7.35], [-7.03, -0.0, 8.86], [-1.76, 5.07, 10.37], [-7.02, 0.0, 13.71], [-1.76, 5.07, 15.23], [-7.02, -2.03, 16.74], [-1.76, 3.04, 20.08], [-1.76, 5.07, 21.59], [-7.02, -2.03, 23.11], [-1.8, 5.11, 26.41], [-7.04, -1.86, 27.85], [-6.95, -0.01, 29.45], [-1.76, 7.09, 7.35], [-0.01, -0.0, 8.86], [-1.76, -1.01, 10.37], [0.0, 0.0, 13.71], [-1.76, -1.01, 15.23], [-1.76, 7.1, 16.74], [-3.51, 6.08, 20.08], [-1.76, -1.01, 21.59], [-1.76, 7.1, 23.11], [-1.74, -1.07, 26.41], [-1.82, 7.05, 28.16], [-0.16, 0.06, 29.44], [-3.09, -1.14, 42.98], [-6.62, -4.2, 43.08], [-2.2, 1.39, 43.07], [-2.23, 8.51, 43.07], [-0.76, 0.89, 40.95], [-4.27, -2.16, 40.84], [-3.39, 7.47, 40.84], [-3.39, 0.38, 40.84], [-3.68, 1.9, 38.6], [-1.93, -0.13, 38.6], [-4.56, -0.64, 38.6], [-1.05, 2.41, 38.6], [-3.1, -1.14, 36.42], [-6.61, -4.18, 36.37], [-2.22, 1.39, 36.36], [-2.22, 8.49, 36.37], [-0.75, 0.88, 34.0], [-4.26, -2.16, 34.11], [-3.38, 7.48, 34.13], [-3.38, 0.38, 34.12], [-3.69, 1.9, 32.03], [-1.92, -0.13, 31.85], [-8.03, 3.42, 31.91], [-1.04, 2.4, 31.92], [-6.61, 2.91, 42.98], [-3.1, 5.94, 43.08], [-5.72, 5.45, 43.07], [-3.98, 3.44, 43.07], [-4.27, 4.94, 40.95], [-7.78, 1.9, 40.84], [-5.14, 2.4, 40.84], [-6.9, 4.44, 40.84], [-5.44, -3.17, 38.6], [-5.44, 3.93, 38.6], [-8.07, 3.42, 38.6], [-4.56, 6.46, 38.6], [-6.61, 2.91, 36.43], [-3.1, 5.96, 36.37], [-5.73, 5.45, 36.36], [-3.98, 3.42, 36.37], [-4.26, 4.94, 34.0], [-7.77, 1.89, 34.13], [-5.14, 2.39, 34.13], [-6.9, 4.43, 34.13], [-5.44, -3.17, 32.0], [-5.43, 3.93, 31.92], [-2.79, 4.43, 31.85], [-4.57, 6.48, 31.89], [-1.34, 3.93, 42.98], [-4.86, 0.87, 43.08], [-7.47, 0.38, 43.07], [-5.74, -1.63, 43.07], [-6.03, -0.13, 40.95], [-2.52, 2.91, 40.84], [-6.9, -2.67, 40.84], [-1.63, 5.45, 40.84], [-1.93, 6.97, 38.6], [-7.19, -1.14, 38.6], [-2.8, 4.43, 38.6], [-6.32, 1.39, 38.6], [-1.34, 3.93, 36.42], [-4.85, 0.88, 36.37], [-7.48, 0.38, 36.36], [-5.73, -1.65, 36.36], [-6.02, -0.14, 33.99], [-2.52, 2.92, 34.13], [-6.9, -2.66, 34.13], [-1.63, 5.45, 34.13], [-1.92, 6.98, 32.05], [-7.19, -1.17, 31.88], [-4.55, -0.64, 31.9], [-6.31, 1.4, 31.84]], "largest_force_eV_per_A": 0.024}, "notes_on_the_results": {"warnings": ["The Fermi level has reached r²SCAN's own conduction band, whose carriers hold it back, so the barriers are less sure. The edges are read just behind the relaxed atoms.", "A negative barrier's size isn't reliable, since the edges were corrected after the charge had settled, and the k-mesh misses the band's extremum. It means that there is little or no barrier, and that the other is about the gap."]}, "run_times": ["structure search with the learned potential PET-MAD and D3 (156 atoms): 246 s on 16 vCPUs (AMD EPYC).", "r²SCAN+rVV10 potentials and edges of a bulk crystal in our DFT code (6 atoms): 14 s on 16 vCPUs (Intel Xeon).", "HSE06 band edges of a bulk crystal in our DFT code (6 atoms): 8 s on 16 vCPUs (AMD EPYC).", "r²SCAN+rVV10 relaxation of a slab in our DFT code, 5 runs (72 to 156 atoms): 33 to 482 s each on 16 vCPUs (AMD EPYC).", "r²SCAN+rVV10 single point of a slab in our DFT code, 2 runs (156 atoms): 320 to 347 s each on 60 vCPUs (Intel Xeon).", "r²SCAN+rVV10 single point of a slab in our DFT code, 3 runs (72 to 84 atoms): 38 to 195 s each on 16 vCPUs (AMD EPYC, Intel Xeon)."]}